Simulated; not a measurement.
{"material": "Fm-3m LaMg₃(111) on C2/m MgV₂O₆(001)", "family": "metals on semiconductors and insulators", "design": {"substrate": "MgV2O6", "film": "LaMg3", "fit": 1}, "method": "One abrupt interface between two stoichiometric slabs in vacuum, at 0 K, with the film strained to the substrate. Indices are on the axes of each space group's standard setting. Each crystal was relaxed beforehand in r²SCAN+rVV10 in VASP. The learned potential PET-MAD ranked its faces and endings, and with D3 chose the arrangement, and but for magnetic metals and some other magnets set the film's thinning and inner displacements and each slab's far face, which DFT holds as they are. r²SCAN+rVV10 in our DFT code (PAW, 480 eV, dipole correction) relaxed up to 6 Å on each side of the interface, and the same atoms of each slab alone, for up to three pairs of endings. The values are those of the pair with the highest work of separation less the cost of its two cuts, which is the potential's less what the bare slabs gain in DFT. Band edges are those of the unstrained bulk crystals in HSE06, plus any spin–orbit shift from r²SCAN in VASP, lined up by the atoms' potentials in each slab's middle, and followed to the interface along any field there.", "check_against_measurements": {"summary": "The barriers were compared with published measurements on 249 pairs, whatever face was measured and with a pair's two barriers related by its measured gap, and were 0.45 eV off for electrons and 0.53 for holes (root mean square), with the largest misses on wide gaps. Their differences between two substrates under one metal beat predicting none, though for electrons only narrowly without the gaps of over 5 eV, but those between two metals on one substrate didn't: they were 0.44 eV off against 0.38, though 70% of those measured at 0.2 eV or more had the right sign. The works were compared with those of 62 pairs, mostly from liquid drops on ceramics or glass and then raised by 28% (the median by which the solid metals' calculated surface energies exceed their liquids' measured surface tensions), and were 0.76 J/m² too high on average, most of all on nitrides, SiC and diamond, and their differences were worse than predicting none (1.04 against 0.54 J/m²). The dipole is unchecked. Where two metals' barriers were calculated to differ by 0.65 eV or more, the measured difference was typically a third of that, so a ranking of metals is the calculation's, and may not hold in real contacts. The 25 electron barriers that were calculated at 0.6 eV or less, with 1.5 eV or more for holes, were 0.5 eV too low on average. About a fifth of the library was added after this comparison: most of its magnets, ordered alloys and semimetals, every crystal of over 24 atoms, and those with Pr, Nd or a noble gas. Eleven electron barriers with those metals, seven of them Cr's, were then 0.77 eV off, or 0.43 without Cr on BN, which was 2.2 eV too low. Three more were stopped unfinished.", "properties": {"electron barrier": {"bar": "missed, with an error in a change of substrate of 0.63 eV, against a bar of 0.40 and 1.31 for predicting no change", "least_change_taken_as_resolved": "0.65 eV"}, "hole barrier": {"bar": "missed, with an error in a change of substrate of 0.80 eV, against a bar of 0.40 and 1.71 for predicting no change", "least_change_taken_as_resolved": "0.8 eV"}}, "failed": {"a barrier's change between two metals on one substrate": "an error of 0.44 eV, against a bar of 0.40 and 0.38 for predicting no change", "work of separation": "an error in a change of 1.04 J/m², against a bar of 0.45 and 0.54 for predicting no change"}}, "known_limit": "Against measurements of liquid metals on crystals with a gap, this method's works of separation did worse than predicting no change. They are those of ideal, clean faces, and can be many times the measured ones, above all on diamond, SiC and nitrides. Our DFT code often warns that a k-mesh, which is shifted off Γ, lacks the crystal's symmetry. For 107 bulk crystals with that warning, the HSE06 gaps were within 0.1 eV of VASP's. Its effect on the slabs is untested.", "warnings": ["Nothing tests how far the two crystals would react in time, or whether this interface could be grown. Other faces, endings or oxygen contents can give very different values."], "caution": "Some of these results are doubtful; see the notes after them.", "substrate": {"formula": "MgV2O6", "space_group": "C2/m", "lattice_lengths_A": [9.242, 3.469, 6.634], "face": "(001)", "cells_in_the_ending": 1, "outer_planes_before_relaxing": "O, V at 0.5 Å, O at 0.9 Å, O at 2.0 Å", "on_the_relaxed_bare_face": "each element's outermost atom lies at a depth of 0.0 Å for O, 0.6 Å for V and 2.8 Å for Mg", "hse06_gap_eV": 3.98, "r2scan_rvv10_gap_without_spin_orbit_coupling_eV": 2.85, "spin_orbit_coupling_included": false, "bare_ionisation_energy_eV": 8.02, "bare_electron_affinity_eV": 4.04}, "film": {"formula": "LaMg3", "space_group": "Fm-3m", "lattice_lengths_A": [7.47, 7.47, 7.47], "face": "(111)", "cells_in_the_ending": 1, "outer_planes_before_relaxing": "La, Mg at 1.1 Å, Mg at 2.2 Å", "on_the_relaxed_bare_face": "each element's outermost atom lies at a depth of 0.0 Å for La and 1.1 Å for Mg", "note": "The lattice lengths are the unstrained crystal's, and the bare levels the strained film's.", "bare_work_function_eV": 2.41}, "fit": "4 cells of LaMg₃(111) on 6 of MgV₂O₆(001), with [1-21] along [100], in 96.2 Å² and 210 atoms; the film is strained by +1.0% and −1.5% in the plane and +0.3% along its normal", "values": {"electron_barrier_eV": 0.43, "hole_barrier_eV": 3.55, "work_of_separation_J_per_m2": 3.82, "shortest_distance_across_A": 1.93, "interface_dipole_eV": -2.06}, "standard_errors": {"electron_barrier_eV": 0.2, "hole_barrier_eV": 0.2, "interface_dipole_eV": 0.2}, "definitions": {"electron_barrier_eV": "The substrate's conduction edge less the Fermi level.", "hole_barrier_eV": "The Fermi level less the substrate's valence edge.", "work_of_separation_J_per_m2": "The energy to part the interface into two relaxed slabs, with the film still strained.", "shortest_distance_across_A": "The shortest distance between an atom of the substrate and one of the film.", "interface_dipole_eV": "How far joining raises the film's levels against the substrate's, from where a common vacuum level puts them.", "standard_errors": "Rough allowances for tied endings, a field in a slab, charge in r²SCAN's bands or a semimetal's gap on the k-mesh. They aren't statistical, and leave out the method's own error."}, "search": ["the learned potential PET-MAD, with D3's dispersion, relaxed 48 placings of 3 pairs of endings, and has a work of separation of 3.54 J/m² for this one", "MgV₂O₆ ends, before relaxing and in one cell of its face, in O, V at 0.5 Å, O at 0.9 Å, O at 2.0 Å", "LaMg₃ ends, before relaxing and in one cell of its face, in La, Mg at 1.1 Å, Mg at 2.2 Å"], "other_endings": [], "bonding": "shortest distance across 1.93 Å (Mg–O, the film's atom first); contacts within 1.17 times their covalent radii and 0.7 Å of both atoms' shortest: Mg–O 11.4 per nm² at 1.93–2.11 Å, La–O 22.9 per nm² at 2.26–2.76 Å, Mg–V 1.0 per nm² at 2.68 Å", "structure": {"cell_A": [[0.0, 9.242, 0.0], [-10.406, 0.0, 0.0], [0.0, 0.0, 44.8]], "symbols": "O V O O Mg O O V O O V O O Mg O O V O O V O O Mg O O V O O V O O Mg O O V O O V O O Mg O O V O O V O O Mg O O V O O V O O Mg O O V O O V O O Mg O O V O O V O O Mg O O V O O V O O Mg O O V O O V O O Mg O O V O O V O O Mg O O V O O V O O Mg O O V O O V O O Mg O O V O O V O O Mg O O V O O V O O Mg O O V O O V O O Mg O O V O O V O O Mg O O V O Mg Mg Mg La Mg Mg Mg La Mg Mg Mg La Mg Mg Mg La Mg Mg Mg La Mg Mg Mg La Mg Mg Mg La Mg Mg Mg La Mg Mg Mg La Mg Mg Mg La Mg Mg Mg La Mg Mg Mg La", "substrate_atoms": 162, "positions_from_the_learned_potential_A": [[-6.94, 5.67, 7.14], [-5.2, 5.91, 7.78], [-5.2, 7.46, 8.26], [-5.2, 4.99, 9.18], [-5.21, 8.56, 9.95], [-6.94, 7.42, 10.65], [-6.94, 4.98, 11.69], [-6.94, 6.6, 12.1], [-5.2, 6.85, 12.64], [-6.94, 8.28, 13.39], [-5.2, 8.55, 13.92], [-6.94, 5.56, 14.32], [-5.2, 7.72, 15.38], [-6.94, 6.58, 16.05], [-5.2, 5.45, 16.73], [-6.94, 7.61, 17.79], [-6.94, 9.24, 18.18], [-6.94, 4.88, 18.72], [-5.2, 6.32, 19.47], [-6.93, 6.64, 19.9], [-6.99, 8.27, 20.32], [-6.91, 5.92, 21.45], [-8.67, 5.03, 21.89], [-6.15, 8.19, 23.7], [-5.28, 5.48, 24.13], [-5.25, 7.14, 24.69], [-9.45, 8.01, 26.04], [-5.2, 1.05, 7.14], [-3.47, 1.29, 7.78], [-3.46, 2.84, 8.26], [-3.47, 0.37, 9.18], [-3.47, 3.94, 9.95], [-5.2, 2.8, 10.65], [-5.2, 0.35, 11.69], [-5.2, 1.97, 12.1], [-3.47, 2.22, 12.64], [-5.2, 3.66, 13.39], [-3.47, 3.93, 13.92], [-5.2, 0.94, 14.32], [-3.47, 3.1, 15.38], [-5.2, 1.96, 16.05], [-3.47, 0.83, 16.73], [-5.2, 2.99, 17.79], [-5.2, 4.62, 18.18], [-5.2, 0.26, 18.72], [-3.47, 1.7, 19.47], [-5.21, 1.89, 20.02], [-5.17, 3.49, 20.56], [-5.15, 0.94, 21.43], [-7.08, 9.16, 22.05], [-3.94, 3.42, 23.28], [-3.68, 0.58, 23.8], [-4.42, 2.06, 24.25], [-5.71, 2.24, 25.44], [-3.47, 5.67, 7.14], [-1.73, 5.91, 7.78], [-1.73, 7.46, 8.26], [-1.73, 4.99, 9.18], [-1.74, 8.56, 9.95], [-3.47, 7.42, 10.65], [-3.47, 4.98, 11.69], [-3.47, 6.6, 12.1], [-1.73, 6.85, 12.64], [-3.47, 8.28, 13.39], [-1.73, 8.55, 13.92], [-3.47, 5.56, 14.32], [-1.73, 7.72, 15.38], [-3.47, 6.58, 16.05], [-1.73, 5.45, 16.73], [-3.47, 7.61, 17.79], [-3.47, 9.24, 18.18], [-3.47, 4.88, 18.72], [-1.73, 6.32, 19.47], [-3.47, 6.49, 20.01], [-3.46, 8.1, 20.43], [-3.59, 5.63, 21.52], [-5.45, 4.7, 22.14], [-1.66, 8.13, 22.8], [-1.42, 4.6, 23.42], [-0.93, 6.53, 23.01], [-3.6, 7.31, 25.24], [-1.73, 1.05, 7.14], [-10.4, 1.29, 7.78], [-10.4, 2.84, 8.26], [-10.4, 0.37, 9.18], [-0.0, 3.94, 9.95], [-1.73, 2.8, 10.65], [-1.73, 0.35, 11.69], [-1.73, 1.97, 12.1], [-10.41, 2.22, 12.64], [-1.73, 3.66, 13.39], [-10.41, 3.93, 13.92], [-1.73, 0.94, 14.32], [-10.41, 3.1, 15.38], [-1.73, 1.96, 16.05], [-10.41, 0.83, 16.73], [-1.73, 2.99, 17.79], [-1.73, 4.62, 18.18], [-1.73, 0.26, 18.72], [-0.0, 1.7, 19.47], [-1.71, 2.0, 19.85], [-1.73, 3.64, 20.25], [-1.76, 1.3, 21.44], [-3.29, 0.09, 21.9], [-9.86, 3.5, 22.48], [-0.73, 1.52, 23.96], [-0.15, 3.1, 24.12], [-0.76, 3.71, 25.96], [-10.41, 5.67, 7.14], [-8.67, 5.91, 7.78], [-8.67, 7.46, 8.26], [-8.67, 4.99, 9.18], [-8.68, 8.56, 9.95], [-10.41, 7.42, 10.65], [-10.41, 4.98, 11.69], [-10.4, 6.6, 12.1], [-8.67, 6.85, 12.64], [-0.0, 8.28, 13.39], [-8.67, 8.55, 13.92], [-0.0, 5.56, 14.32], [-8.67, 7.72, 15.38], [-10.41, 6.58, 16.05], [-8.67, 5.45, 16.73], [-10.41, 7.61, 17.79], [-10.41, 9.24, 18.18], [-10.41, 4.88, 18.72], [-8.67, 6.32, 19.47], [-0.0, 6.77, 19.78], [-0.01, 8.34, 20.33], [-10.36, 6.09, 21.55], [-2.55, 3.96, 21.94], [-8.99, 8.57, 23.34], [-8.67, 5.69, 24.07], [-9.54, 7.16, 24.28], [-0.95, 6.66, 24.98], [-8.67, 1.05, 7.14], [-6.93, 1.29, 7.78], [-6.93, 2.84, 8.26], [-6.93, 0.37, 9.18], [-6.94, 3.94, 9.95], [-8.67, 2.8, 10.65], [-8.67, 0.35, 11.69], [-8.67, 1.97, 12.1], [-6.94, 2.22, 12.64], [-8.67, 3.66, 13.39], [-6.94, 3.93, 13.92], [-8.67, 0.94, 14.32], [-6.94, 3.1, 15.38], [-8.67, 1.96, 16.05], [-6.94, 0.83, 16.73], [-8.67, 2.99, 17.79], [-8.67, 4.62, 18.18], [-8.67, 0.26, 18.72], [-6.94, 1.7, 19.47], [-8.66, 2.12, 19.79], [-8.62, 3.69, 20.29], [-8.77, 1.29, 21.5], [-0.07, 0.22, 22.01], [-7.23, 3.8, 22.89], [-7.11, 1.3, 23.39], [-8.43, 2.48, 22.98], [-8.81, 2.63, 24.95], [-6.57, 3.81, 37.66], [-3.97, 2.26, 36.41], [-3.97, 5.33, 36.14], [-6.57, 3.77, 34.58], [-3.97, 2.2, 33.37], [-3.97, 5.29, 32.4], [-6.57, 3.77, 31.32], [-3.96, 2.21, 30.19], [-4.05, 5.22, 28.72], [-6.66, 3.69, 28.46], [-4.34, 2.16, 27.02], [-2.84, 4.94, 25.15], [-1.37, 3.81, 37.66], [-9.17, 2.26, 36.41], [-9.17, 5.33, 36.14], [-1.37, 3.77, 34.58], [-9.17, 2.2, 33.37], [-9.18, 5.29, 32.4], [-1.37, 3.77, 31.32], [-9.21, 2.16, 30.15], [-9.11, 5.25, 28.99], [-1.46, 3.76, 28.04], [-9.62, 2.7, 26.86], [-7.08, 4.37, 25.16], [-9.17, 8.43, 37.66], [-6.57, 6.88, 36.41], [-6.57, 0.71, 36.14], [-9.17, 8.39, 34.58], [-6.57, 6.82, 33.37], [-6.57, 0.67, 32.4], [-9.18, 8.39, 31.32], [-6.55, 6.84, 30.29], [-6.54, 0.59, 28.9], [-9.16, 8.5, 28.1], [-6.43, 6.89, 27.23], [-7.54, 0.27, 25.26], [-3.97, 8.43, 37.66], [-1.37, 6.88, 36.41], [-1.37, 0.71, 36.14], [-3.97, 8.39, 34.58], [-1.37, 6.82, 33.37], [-1.37, 0.67, 32.4], [-3.97, 8.39, 31.32], [-1.39, 6.82, 30.09], [-1.39, 0.68, 28.73], [-3.94, 8.34, 28.22], [-0.28, 6.49, 26.82], [-1.92, 9.0, 25.1]], "relaxed_positions_A": [[-6.94, 5.67, 7.14], [-5.2, 5.91, 7.78], [-5.2, 7.46, 8.26], [-5.2, 4.99, 9.18], [-5.21, 8.56, 9.95], [-6.94, 7.42, 10.65], [-6.94, 4.98, 11.69], [-6.94, 6.6, 12.1], [-5.2, 6.85, 12.64], [-6.94, 8.28, 13.39], [-5.2, 8.55, 13.92], [-6.94, 5.56, 14.32], [-5.2, 7.72, 15.38], [-6.94, 6.58, 16.05], [-5.2, 5.45, 16.73], [-6.94, 7.61, 17.79], [-6.94, 9.24, 18.18], [-6.94, 4.88, 18.72], [-5.2, 6.32, 19.47], [-6.93, 6.71, 19.86], [-6.96, 8.34, 20.32], [-6.9, 5.95, 21.41], [-8.71, 5.09, 21.55], [-6.63, 8.26, 23.54], [-5.42, 5.55, 23.91], [-5.58, 7.22, 24.49], [-9.24, 7.43, 26.0], [-5.2, 1.05, 7.14], [-3.47, 1.29, 7.78], [-3.46, 2.84, 8.26], [-3.47, 0.37, 9.18], [-3.47, 3.94, 9.95], [-5.2, 2.8, 10.65], [-5.2, 0.35, 11.69], [-5.2, 1.97, 12.1], [-3.47, 2.22, 12.64], [-5.2, 3.66, 13.39], [-3.47, 3.93, 13.92], [-5.2, 0.94, 14.32], [-3.47, 3.1, 15.38], [-5.2, 1.96, 16.05], [-3.47, 0.83, 16.73], [-5.2, 2.99, 17.79], [-5.2, 4.62, 18.18], [-5.2, 0.26, 18.72], [-3.47, 1.7, 19.47], [-5.21, 2.1, 19.79], [-5.24, 3.67, 20.35], [-5.14, 1.26, 21.56], [-6.89, 9.53, 21.88], [-4.06, 3.41, 22.76], [-3.94, 0.71, 23.8], [-4.97, 2.03, 23.35], [-4.91, 2.94, 25.13], [-3.47, 5.67, 7.14], [-1.73, 5.91, 7.78], [-1.73, 7.46, 8.26], [-1.73, 4.99, 9.18], [-1.74, 8.56, 9.95], [-3.47, 7.42, 10.65], [-3.47, 4.98, 11.69], [-3.47, 6.6, 12.1], [-1.73, 6.85, 12.64], [-3.47, 8.28, 13.39], [-1.73, 8.55, 13.92], [-3.47, 5.56, 14.32], [-1.73, 7.72, 15.38], [-3.47, 6.58, 16.05], [-1.73, 5.45, 16.73], [-3.47, 7.61, 17.79], [-3.47, 9.24, 18.18], [-3.47, 4.88, 18.72], [-1.73, 6.32, 19.47], [-3.45, 6.63, 19.93], [-3.5, 8.28, 20.25], [-3.42, 5.99, 21.54], [-5.17, 4.99, 21.88], [-1.98, 8.26, 22.66], [-1.72, 4.74, 23.41], [-1.37, 6.52, 22.83], [-4.1, 7.45, 25.42], [-1.73, 1.05, 7.14], [-10.4, 1.29, 7.78], [-10.4, 2.84, 8.26], [-10.4, 0.37, 9.18], [-0.0, 3.94, 9.95], [-1.73, 2.8, 10.65], [-1.73, 0.35, 11.69], [-1.73, 1.97, 12.1], [-10.41, 2.22, 12.64], [-1.73, 3.66, 13.39], [-10.41, 3.93, 13.92], [-1.73, 0.94, 14.32], [-10.41, 3.1, 15.38], [-1.73, 1.96, 16.05], [-10.41, 0.83, 16.73], [-1.73, 2.99, 17.79], [-1.73, 4.62, 18.18], [-1.73, 0.26, 18.72], [0.0, 1.7, 19.47], [-1.73, 2.11, 19.7], [-1.78, 3.69, 20.26], [-1.78, 1.4, 21.45], [-3.35, 0.21, 21.77], [-10.21, 3.47, 22.35], [-1.37, 2.21, 24.18], [-0.24, 3.55, 24.16], [-1.01, 4.0, 26.14], [-10.41, 5.67, 7.14], [-8.67, 5.91, 7.78], [-8.67, 7.46, 8.26], [-8.67, 4.99, 9.18], [-8.68, 8.56, 9.95], [-10.41, 7.42, 10.65], [-10.41, 4.98, 11.69], [-10.4, 6.6, 12.1], [-8.67, 6.85, 12.64], [0.0, 8.28, 13.39], [-8.67, 8.55, 13.92], [0.0, 5.56, 14.32], [-8.67, 7.72, 15.38], [-10.41, 6.58, 16.05], [-8.67, 5.45, 16.73], [-10.41, 7.61, 17.79], [-10.41, 9.24, 18.18], [-10.41, 4.88, 18.72], [-8.67, 6.32, 19.47], [-0.01, 6.84, 19.54], [0.0, 8.35, 20.26], [-10.13, 6.39, 22.02], [-2.05, 3.22, 22.18], [-9.93, 8.83, 23.69], [-9.52, 5.15, 24.59], [-9.93, 6.91, 23.89], [-1.25, 6.83, 24.78], [-8.67, 1.05, 7.14], [-6.93, 1.29, 7.78], [-6.93, 2.84, 8.26], [-6.93, 0.37, 9.18], [-6.94, 3.94, 9.95], [-8.67, 2.8, 10.65], [-8.67, 0.35, 11.69], [-8.67, 1.97, 12.1], [-6.94, 2.22, 12.64], [-8.67, 3.66, 13.39], [-6.94, 3.93, 13.92], [-8.67, 0.94, 14.32], [-6.94, 3.1, 15.38], [-8.67, 1.96, 16.05], [-6.94, 0.83, 16.73], [-8.67, 2.99, 17.79], [-8.67, 4.62, 18.18], [-8.67, 0.26, 18.72], [-6.94, 1.7, 19.47], [-8.67, 2.1, 19.69], [-8.65, 3.68, 20.22], [-8.74, 1.24, 21.61], [-0.22, 0.21, 21.86], [-7.68, 3.93, 22.78], [-6.8, 1.72, 23.63], [-8.74, 2.54, 22.94], [-9.11, 2.46, 24.86], [-7.07, 3.58, 37.44], [-4.47, 2.04, 36.19], [-4.47, 5.11, 35.91], [-7.07, 3.55, 34.35], [-4.47, 1.98, 33.15], [-4.47, 5.07, 32.17], [-7.08, 3.55, 31.09], [-4.47, 1.96, 29.93], [-4.56, 4.98, 28.63], [-7.19, 3.47, 28.23], [-4.68, 1.96, 26.78], [-3.31, 4.74, 25.02], [-1.87, 3.58, 37.44], [-9.67, 2.04, 36.19], [-9.67, 5.11, 35.91], [-1.87, 3.55, 34.35], [-9.67, 1.98, 33.15], [-9.68, 5.07, 32.17], [-1.87, 3.55, 31.09], [-9.69, 1.85, 29.91], [-9.64, 5.03, 29.03], [-1.89, 3.65, 27.96], [-9.97, 2.63, 26.71], [-7.05, 4.05, 24.95], [-9.67, 8.21, 37.44], [-7.07, 6.66, 36.19], [-7.07, 0.49, 35.91], [-9.68, 8.17, 34.35], [-7.07, 6.6, 33.15], [-7.08, 0.45, 32.17], [-9.68, 8.17, 31.09], [-7.02, 6.64, 30.01], [-7.0, 0.36, 28.5], [-9.78, 8.17, 27.89], [-7.45, 6.78, 26.78], [-8.13, 0.18, 25.06], [-4.47, 8.21, 37.44], [-1.87, 6.66, 36.19], [-1.87, 0.49, 35.91], [-4.47, 8.17, 34.35], [-1.87, 6.6, 33.15], [-1.87, 0.45, 32.17], [-4.47, 8.17, 31.09], [-1.93, 6.66, 29.86], [-1.94, 0.51, 28.42], [-4.47, 7.9, 27.43], [-0.18, 5.83, 26.25], [-1.97, 9.12, 24.82]], "largest_force_eV_per_A": 0.065}, "notes_on_the_results": {"warnings": ["The Fermi level has reached r²SCAN's own conduction band, whose carriers hold it back, so the barriers are less sure. The edges are read just behind the relaxed atoms.", "The joined cell has rearranged, moving an atom of O in MgV₂O₆ by 2.6 Å and an atom of La in LaMg₃ by 2.9 Å, and another search could end elsewhere.", "The crystals have begun to react or mix, and the values include that. These atoms have lost at least half of their shortest bonds to their own crystal, and are bonded to the other: 4 O of MgV₂O₆ (from V to Mg).", "In the joined cell, through much of the slab of LaMg₃, some distances between neighbours have changed by about 0.4 Å beyond any strain, so it may no longer have the structure that is named."]}, "run_times": ["structure search with the learned potential PET-MAD and D3 (210 atoms): 691 s on 16 vCPUs (AMD EPYC).", "r²SCAN+rVV10 potentials and edges of a bulk crystal in our DFT code (9 atoms): 6 s on 16 vCPUs (AMD EPYC).", "HSE06 band edges of a bulk crystal in our DFT code (9 atoms): 11 s on 16 vCPUs (Intel Xeon).", "r²SCAN+rVV10 relaxation of a slab in our DFT code, 5 runs (48 to 210 atoms): 65 to 3,257 s each on 16 vCPUs (Intel Xeon).", "r²SCAN+rVV10 single point of a slab in our DFT code (210 atoms): 717 s on 60 vCPUs (Intel Xeon).", "r²SCAN+rVV10 single point of a slab in our DFT code, 2 runs (48 to 162 atoms): 74 to 150 s each on 16 vCPUs (Intel Xeon)."]}